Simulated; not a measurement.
{"formula": "AgAl5Se8", "space_group": "C2", "property": "Bader charges", "method": {"name": "r²SCAN, with Bader's analysis of the density", "program": "our DFT code", "known_error": "In our tests on over 100 crystals, our DFT code's and VASP's mean charges of an element differed by 0.01 e in the median, and by about 0.3 e at most, in perchlorates, where our DFT code's match a calculation with all the electrons."}, "notes": ["Sites are numbered by element in the order of the structure's list, and are given only where an element's atoms differ by 0.05 e or more.", "A Bader charge is not an oxidation state: in a salt it's usually smaller, and in an alloy it also counts how the atoms share the space.", "Our own script averages the atoms' charges, and gives any maximum of the density on a bond between two like atoms of a non-metal or metalloid to those atoms.", "The remaining notes are on the crystal's structure and ground state.", "r²SCAN puts Cu's and Ag's filled d levels too high, so such a compound's gap is typically 0.6 to 1.1 eV too narrow, and can close."], "values": {"mean_charges_e": {"Ag": 0.3, "Al": 2.21, "Se": -1.42}, "charges_of_unlike_sites_e": {"Se1": -1.48, "Se2": -1.35, "Se3": -1.34, "Se4": -1.5}, "mean_basin_volumes_Å3": {"Ag": 22.5, "Al": 6.5, "Se": 36.6}}, "structure": {"cell": {"a": 7.947, "b": 10.951, "c": 7.997, "beta": 90.53}, "sites": [["Ag", "2a", 0, 0, 0], ["Al", "2a", 0, 0.4781, 0], ["Al", "2b", 0, 0.01, 0.5], ["Al", "2b", 0, 0.492, 0.5], ["Al", "4c", 0.2365, 0.2435, 0.2487], ["Se", "4c", 0.0048, 0.6182, 0.7517], ["Se", "4c", 0.018, 0.1365, 0.7348], ["Se", "4c", 0.241, 0.3534, 0.9953], ["Se", "4c", 0.2431, 0.8702, 0.4977]], "relaxed_in": "r²SCAN", "starting_structure": "a guess, made by putting other elements into another crystal's structure, and relaxing or resizing it with learned potentials"}, "ground_state": {"method": "r²SCAN", "program": "our DFT code", "energy_above_hull_meV_per_atom": 9, "magnetic_order": "none"}, "run_times": {"this_property": ["Our DFT code, r²SCAN single point with Bader charges (14 atoms, 128 k-points): 19 s on 16 vCPUs (AMD EPYC)."]}}